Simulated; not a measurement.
{"formula": "RuAs3", "space_group": "P-1", "property": "effective masses", "method": {"name": "r²SCAN without spin–orbit coupling or phonons, as the bare bands' conductivity masses, averaged over each edge's carriers at 300 K", "program": "The DFT code and BoltzTraP2 26.3.1", "known_error": "We have no test on the edges of a gap that may lie between d levels, whose masses depend strongly on the functional."}, "notes": ["A carrier's mass is the harmonic mean over directions.", "The distance to the next band is the least at one k-point, among the states within 0.1 eV of the edge.", "Coordinates of k are in the reciprocal axes of the conventional cell."], "caution": "Some of these results are doubtful; see the notes after them.", "structure": {"cell": {"a": 6.222, "b": 6.33, "c": 8.641, "alpha": 111.36, "beta": 97.19, "gamma": 106.86}, "sites": [["Ru", "2i", 0.2214, 0.088, 0.4585], ["Ru", "2i", 0.2784, 0.8077, 0.8712], ["As", "2i", 0.1463, 0.3673, 0.154], ["As", "2i", 0.175, 0.0609, 0.7266], ["As", "2i", 0.1888, 0.5029, 0.5658], ["As", "2i", 0.3029, 0.4811, 0.9427], ["As", "2i", 0.3312, 0.0847, 0.1795], ["As", "2i", 0.3526, 0.739, 0.4153]], "relaxed_in": "r²SCAN", "starting_structure": "a guess, made by putting other elements into another crystal's structure, and relaxing or resizing it with learned potentials"}, "values": {"electron_mass_mₑ": 0.47, "electron_masses_by_direction_mₑ": {"at 18° from [110]": 0.25, "at 21° from [011]": 0.79, "at 11° from [101]": 0.88}, "electron_density_of_states_mass_mₑ": 0.8, "effective_density_of_conduction_states_at_300_K_per_cm3": 1.8e+19, "conduction_bottom_at": "near k = (0.33, −0.55, 0.35)", "distance_to_the_next_conduction_band_eV": 0.36, "hole_mass_mₑ": 1.5, "hole_masses_by_direction_mₑ": {"at 15° from [1−10]": 0.74, "at 18° from the normal to the ac plane": 1.9, "at 12° from c": 5.4}, "hole_density_of_states_mass_mₑ": 2.1, "effective_density_of_valence_states_at_300_K_per_cm3": 7.4e+19, "valence_top_at": "Γ", "distance_to_the_next_valence_band_eV": 0.07}, "ground_state": {"method": "r²SCAN", "program": "dft", "energy_above_hull_meV_per_atom": 27, "magnetic_order": "none"}, "notes_on_the_results": {"notes": ["The gap of these bands, 0.73 eV, is well under HSE06's with spin–orbit coupling, 1.43, but HSE06 can overstate the gaps of such compounds, so either may be the nearer.", "The remaining notes are on the crystal's structure and ground state.", "At its size, the gap in r²SCAN is typically 20 to 40% too narrow, by our tests, and can be under half the real one."]}, "run_times": {"this_property": ["r²SCAN single point with band energies, 6 runs (16 atoms, 100 k-points): from 16 s (bands at 2 k-points) to 40 s (bands at 320 k-points) on 16 vCPUs (AMD EPYC), summing to 2.7 min.", "BoltzTraP2, band interpolation and Boltzmann transport (16 atoms, 5 bands, 606 irreducible k-points): 8 s on 4 vCPUs (Intel Xeon).", "Together these used 44 vCPU-minutes."]}}